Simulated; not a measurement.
{"formula": "Rb5CmO4", "space_group": "Pmmn", "property": "effective masses", "method": {"name": "r²SCAN+rVV10 without spin–orbit coupling or phonons, as the bare bands' conductivity masses, averaged over each edge's carriers at 300 K", "program": "The DFT code and BoltzTraP2 26.3.1"}, "notes": ["A carrier's mass is the harmonic mean over directions.", "The distance to the next band is the least at one k-point, among the states within 0.1 eV of the edge.", "The moments are held in their order, which a real crystal may have lost at 300 K. Another order, even of nearly the same energy, can halve or double a heavy mass.", "Values are capped at 50 mₑ. A heavier mass is only rough, and the interpolation's noise can make it far too light.", "In reality an actinide's 5f bands are much changed by spin–orbit coupling and by correlation, which are left out, so the figures for any edge that is made of them are only a rough guide.", "Coordinates of k are in the reciprocal axes of the conventional cell.", "The remaining notes are on the crystal's structure and ground state.", "Nearly all the compounds of Cm from which the hull is built are copies of like elements' compounds, so a missing competing phase is likelier than usual.", "The gap in r²SCAN+rVV10 is typically 20 to 30% too narrow, by our tests.", "With spin–orbit coupling a gap in r²SCAN+rVV10 is usually too narrow, so it needn't be nearer the real one than the gap without.", "r²SCAN+rVV10 can choose the wrong magnetic order, or give one to a crystal that really has none."], "caution": "Some of these results are doubtful; see the notes after them.", "values": {"electron_mass_mₑ": 0.48, "electron_masses_by_direction_mₑ": {"along a": 0.45, "along b": 0.47, "along c": 0.51}, "electron_density_of_states_mass_mₑ": 0.47, "effective_density_of_conduction_states_at_300_K_per_cm3": 8.1e+18, "conduction_bottom_at": "Γ", "distance_to_the_next_conduction_band_of_its_spin_eV": 1.47, "hole_mass_mₑ": 15, "hole_masses_by_direction_mₑ": {"along a": 9.7, "along c": 10, "along b": "over 50"}, "hole_density_of_states_mass_mₑ": 10, "effective_density_of_valence_states_at_300_K_per_cm3": 8.1e+20, "valence_top_at": "zone-boundary point k = (0, 0.5, 0.5)", "distance_to_the_next_valence_band_of_its_spin_eV": 0.01}, "structure": {"origin_choice": 2, "cell": {"a": 8.479, "b": 8.99, "c": 6.56}, "sites": [["Rb", "2a", 0.25, 0.25, 0.1692], ["Rb", "8g", 0.0145, 0.5614, 0.2598], ["Cm", "2b", 0.25, 0.75, 0.7858], ["O", "4e", 0.25, 0.5413, 0.967], ["O", "4f", 0.5292, 0.25, 0.3922]], "relaxed_in": "r²SCAN+rVV10", "starting_structure": "a guess, made by putting other elements into another crystal's structure, with its cell estimated from like compounds, by learned potentials and a fit to DFT's volumes"}, "ground_state": {"method": "r²SCAN+rVV10", "program": "dft", "energy_above_hull_meV_per_atom": 0, "magnetic_order": "antiferromagnetic", "kind_of_order_is_decided_in_this_method": false}, "notes_on_the_results": {"notes": ["Holes, whose edge lies at the zone-boundary point k = (0, 0.5, 0.5): 9.69 mₑ along a, 10.4 along c and 680 along b, with a harmonic mean of 15.0. Their density-of-states mass, with all bands and valleys, is 10.1 mₑ. At the edge's own wavevector, the next band of its spin lies 0.12 eV lower. Among the states within 0.1 eV of the edge, that vertical distance falls to about 0.01 eV.", "The gap of these bands, 1.26 eV, is well under HSE06's, 2.53, so their edges may be other states than the real ones, or have other shapes.", "The remaining notes are on the crystal's structure and ground state.", "The magnetic order is undecided, since the lowest states are too close to rank with confidence."], "on_the_method": {"known_error": "We have no test on magnets or on bands as narrow as its holes', whose masses depend strongly on the functional, and whose real carriers often hop as small polarons."}}, "run_times": {"this_property": ["r²SCAN+rVV10 single point with band energies, 6 runs (20 atoms, 72 k-points, spin-polarised): from 51 s (bands at 4 k-points) to 6.0 min (bands at 320 k-points) on 16 vCPUs, summing to 19 min.", "BoltzTraP2, band interpolation and Boltzmann transport (20 atoms, 10 bands, 217 irreducible k-points): 6 s on 4 vCPUs (AMD EPYC).", "Together these used 5.0 vCPU-hours."]}}